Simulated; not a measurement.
{"material": "Fm-3m PtSn₂(111) on I-42d MgSiAs₂(100)", "family": "metals on semiconductors and insulators", "design": {"substrate": "MgSiAs2", "film": "PtSn2", "fit": 1}, "method": "One abrupt interface between two stoichiometric slabs in vacuum, at 0 K, with the film strained to the substrate. Indices are on the axes of each space group's standard setting. Each crystal was relaxed beforehand in r²SCAN+rVV10 in VASP. The learned potential PET-MAD ranked its faces and endings, and with D3 chose the arrangement, and but for magnetic metals and some other magnets set the film's thinning and inner displacements and each slab's far face, which DFT holds as they are. r²SCAN+rVV10 in our DFT code (PAW, 480 eV, dipole correction) relaxed up to 6 Å on each side of the interface, and the same atoms of each slab alone, for up to three pairs of endings. The values are those of the pair with the highest work of separation less the cost of its two cuts, which is the potential's less what the bare slabs gain in DFT. Band edges are those of the unstrained bulk crystals in HSE06, plus any spin–orbit shift from r²SCAN in VASP, lined up by the atoms' potentials in each slab's middle, and followed to the interface along any field there.", "check_against_measurements": {"summary": "The barriers were compared with published measurements on 249 pairs, whatever face was measured and with a pair's two barriers related by its measured gap, and were 0.45 eV off for electrons and 0.53 for holes (root mean square), with the largest misses on wide gaps. Their differences between two substrates under one metal beat predicting none, though for electrons only narrowly without the gaps of over 5 eV, but those between two metals on one substrate didn't: they were 0.44 eV off against 0.38, though 70% of those measured at 0.2 eV or more had the right sign. The works were compared with those of 62 pairs, mostly from liquid drops on ceramics or glass and then raised by 28% (the median by which the solid metals' calculated surface energies exceed their liquids' measured surface tensions), and were 0.76 J/m² too high on average, most of all on nitrides, SiC and diamond, and their differences were worse than predicting none (1.04 against 0.54 J/m²). The dipole is unchecked. Where two metals' barriers were calculated to differ by 0.65 eV or more, the measured difference was typically a third of that, so a ranking of metals is the calculation's, and may not hold in real contacts. The 25 electron barriers that were calculated at 0.6 eV or less, with 1.5 eV or more for holes, were 0.5 eV too low on average. About a fifth of the library was added after this comparison: most of its magnets, ordered alloys and semimetals, every crystal of over 24 atoms, and those with Pr, Nd or a noble gas. Eleven electron barriers with those metals, seven of them Cr's, were then 0.77 eV off, or 0.43 without Cr on BN, which was 2.2 eV too low. Three more were stopped unfinished.", "properties": {"electron barrier": {"bar": "missed, with an error in a change of substrate of 0.63 eV, against a bar of 0.40 and 1.31 for predicting no change", "least_change_taken_as_resolved": "0.65 eV"}, "hole barrier": {"bar": "missed, with an error in a change of substrate of 0.80 eV, against a bar of 0.40 and 1.71 for predicting no change", "least_change_taken_as_resolved": "0.8 eV"}}, "failed": {"a barrier's change between two metals on one substrate": "an error of 0.44 eV, against a bar of 0.40 and 0.38 for predicting no change", "work of separation": "an error in a change of 1.04 J/m², against a bar of 0.45 and 0.54 for predicting no change"}}, "warnings": ["Nothing tests how far the two crystals would react in time, or whether this interface could be grown. Other faces, endings or oxygen contents can give very different values."], "caution": "Some of these results are doubtful; see the notes after them.", "substrate": {"formula": "MgSiAs2", "space_group": "I-42d", "lattice_lengths_A": [5.901, 5.901, 10.67], "face": "(100)", "cells_in_the_ending": 1, "outer_planes_before_relaxing": "MgSi, As₃ at 1.4 Å, As at 1.7 Å, Mg₂Si₂ at 3.0 Å (the cut goes through a plane of Mg₂Si₂, and leaves it partly filled, with MgSi)", "on_the_relaxed_bare_face": "each element's outermost atom lies at a depth of 0.0 Å for Mg, 0.3 Å for As and 1.0 Å for Si", "hse06_gap_eV": 1.76, "r2scan_rvv10_gap_without_spin_orbit_coupling_eV": 1.47, "spin_orbit_coupling_included": true, "bare_ionisation_energy_eV": 5.32, "bare_electron_affinity_eV": 3.56}, "film": {"formula": "PtSn2", "space_group": "Fm-3m", "lattice_lengths_A": [6.455, 6.455, 6.455], "face": "(111)", "cells_in_the_ending": 1, "outer_planes_before_relaxing": "Sn, Pt at 0.9 Å, Sn at 1.9 Å", "on_the_relaxed_bare_face": "each element's outermost atom lies at a depth of 0.0 Å for Sn and 1.1 Å for Pt", "note": "The lattice lengths are the unstrained crystal's, and the bare levels the strained film's.", "bare_work_function_eV": 4.32}, "fit": "7 cells of PtSn₂(111) on 2 of MgSiAs₂(100), with [12-3] along [010], in 125.9 Å² and 212 atoms; the film is strained by +2.0% and −2.3% in the plane and +0.3% along its normal", "values": {"electron_barrier_eV": 1.02, "hole_barrier_eV": 0.73, "work_of_separation_J_per_m2": 1.15, "shortest_distance_across_A": 2.38, "interface_dipole_eV": -0.26}, "standard_errors": {}, "definitions": {"electron_barrier_eV": "The substrate's conduction edge less the Fermi level.", "hole_barrier_eV": "The Fermi level less the substrate's valence edge.", "work_of_separation_J_per_m2": "The energy to part the interface into two relaxed slabs, with the film still strained.", "shortest_distance_across_A": "The shortest distance between an atom of the substrate and one of the film.", "interface_dipole_eV": "How far joining raises the film's levels against the substrate's, from where a common vacuum level puts them."}, "search": ["the learned potential PET-MAD, with D3's dispersion, relaxed 64 placings of 2 pairs of endings, and has a work of separation of 1.25 J/m² for this one", "MgSiAs₂ ends, before relaxing and in one cell of its face, in MgSi, As₃ at 1.4 Å, As at 1.7 Å, Mg₂Si₂ at 3.0 Å (the cut goes through a plane of Mg₂Si₂, and leaves it partly filled, with MgSi)", "PtSn₂ ends, before relaxing and in one cell of its face, in Sn, Pt at 0.9 Å, Sn at 1.9 Å"], "other_endings": ["in the same DFT with MgSiAs₂ ending in As₂, Mg₂Si₂ at 1.5 Å, As₃ at 2.9 Å (the cut goes through a plane of As₄, and leaves it partly filled, with As₂), which ranks 0.06 J/m² behind: electron barrier 0.72 eV, hole barrier 1.04 eV, dipole −0.17 eV and work of separation 1.01 J/m², with a bare ionisation energy of 5.53 eV for MgSiAs₂ and Pt–As nearest across (its joined cell's furthest atom, of Sn, moved 1.26 Å; less sure, for a rearranged joined cell)"], "bonding": "shortest distance across 2.38 Å (Pt–Si, the film's atom first); contacts within 1.17 times their covalent radii and 0.7 Å of both atoms' shortest: Pt–Si 1.6 per nm² at 2.38–2.43 Å, Sn–As 5.6 per nm² at 2.66–2.95 Å, Sn–Si 1.6 per nm² at 2.67–2.80 Å, Pt–Mg 1.6 per nm² at 2.67–2.73 Å, Sn–Mg 4.0 per nm² at 3.03–3.27 Å", "structure": {"cell_A": [[-11.802, 0.0, 0.0], [-5.901, -10.67, 0.0], [0.0, 0.0, 51.2]], "symbols": "Mg Si As As As As Mg Mg Si Si As As As As Mg Mg Si Si As As As As Mg Mg Si Si As As As As Mg Mg Si Si As As As As Mg Mg Si Si As As As As Mg Mg Si Si As As As As Mg Mg Si Si As As As As Mg Si Mg Si As As As As Mg Mg Si Si As As As As Mg Mg Si Si As As As As Mg Mg Si Si As As As As Mg Mg Si Si As As As As Mg Mg Si Si As As As As Mg Mg Si Si As As As As Mg Mg Si Si As As As As Mg Si Sn Pt Sn Sn Pt Sn Sn Pt Sn Sn Pt Sn Sn Pt Sn Sn Pt Sn Sn Pt Sn Sn Pt Sn Sn Pt Sn Sn Pt Sn Sn Pt Sn Sn Pt Sn Sn Pt Sn Sn Pt Sn Sn Pt Sn Sn Pt Sn Sn Pt Sn Sn Pt Sn Sn Pt Sn Sn Pt Sn Sn Pt Sn Sn Pt Sn Sn Pt Sn Sn Pt Sn Sn Pt Sn Sn Pt Sn Sn Pt Sn Sn Pt Sn", "substrate_atoms": 128, "positions_from_the_learned_potential_A": [[-5.49, -0.29, 8.2], [-12.53, -4.29, 6.6], [-6.69, -6.03, 8.09], [-10.84, -4.22, 8.31], [-9.75, -9.11, 8.08], [-7.61, -1.64, 8.39], [-8.8, -5.39, 9.63], [-11.62, -8.06, 9.63], [-8.85, -10.62, 9.64], [-11.93, -2.71, 9.82], [-10.35, -1.33, 10.94], [-7.55, -9.32, 11.16], [-7.24, -4.05, 11.28], [-10.31, -6.66, 11.4], [-5.9, 0.0, 12.67], [-8.85, -2.67, 12.67], [-11.8, -5.33, 12.67], [-8.85, -8.0, 12.67], [-7.38, -6.67, 13.93], [-10.54, -4.0, 14.15], [-10.11, -9.34, 14.15], [-7.38, -1.33, 14.36], [-8.85, -5.33, 15.62], [-11.8, -8.0, 15.62], [-2.95, 0.0, 15.62], [-11.8, -2.67, 15.62], [-10.33, -1.33, 16.88], [-7.59, -9.34, 17.1], [-7.16, -4.0, 17.1], [-10.33, -6.67, 17.31], [-5.9, 0.0, 18.57], [-8.85, -2.67, 18.57], [-11.8, -5.33, 18.57], [-8.85, -8.0, 18.57], [-7.38, -6.67, 19.83], [-10.54, -4.0, 20.05], [-10.11, -9.34, 20.05], [-7.38, -1.33, 20.26], [-8.85, -5.33, 21.52], [-11.8, -8.0, 21.52], [-2.95, 0.0, 21.52], [-11.8, -2.67, 21.52], [-10.33, -1.33, 22.78], [-7.59, -9.34, 23.0], [-7.16, -4.0, 23.0], [-10.33, -6.67, 23.21], [-5.9, 0.0, 24.47], [-8.85, -2.67, 24.47], [-11.8, -5.33, 24.47], [-8.85, -8.0, 24.47], [-7.42, -6.62, 25.76], [-10.61, -3.95, 26.0], [-10.11, -9.34, 25.96], [-7.43, -1.3, 26.06], [-8.82, -5.19, 27.48], [-11.85, -8.23, 27.53], [-2.94, -0.0, 27.43], [-11.97, -2.66, 27.49], [-10.42, -1.29, 28.65], [-7.36, -9.53, 28.91], [-6.83, -4.12, 28.9], [-10.31, -6.73, 29.13], [-8.34, -2.27, 29.82], [-8.21, -7.43, 29.84], [-11.39, -0.29, 8.2], [-6.63, -4.29, 6.6], [-12.59, -6.03, 8.09], [-4.94, -4.22, 8.31], [-15.65, -9.11, 8.08], [-1.71, -1.64, 8.39], [-14.7, -5.39, 9.63], [-5.72, -8.06, 9.63], [-14.75, -10.62, 9.64], [-6.03, -2.71, 9.82], [-4.45, -1.33, 10.94], [-13.45, -9.32, 11.16], [-13.15, -4.05, 11.28], [-4.41, -6.66, 11.4], [0.0, 0.0, 12.67], [-2.95, -2.67, 12.67], [-5.9, -5.33, 12.67], [-14.75, -8.0, 12.67], [-13.28, -6.67, 13.93], [-4.64, -4.0, 14.15], [-16.01, -9.34, 14.15], [-1.48, -1.33, 14.36], [-2.95, -5.33, 15.62], [-5.9, -8.0, 15.62], [-8.85, 0.0, 15.62], [-5.9, -2.67, 15.62], [-4.43, -1.33, 16.88], [-13.49, -9.34, 17.1], [-13.06, -4.0, 17.1], [-4.43, -6.67, 17.31], [0.0, 0.0, 18.57], [-2.95, -2.67, 18.57], [-5.9, -5.33, 18.57], [-14.75, -8.0, 18.57], [-13.28, -6.67, 19.83], [-4.64, -4.0, 20.05], [-16.01, -9.34, 20.05], [-1.48, -1.33, 20.26], [-2.95, -5.33, 21.52], [-5.9, -8.0, 21.52], [-8.85, 0.0, 21.52], [-5.9, -2.67, 21.52], [-4.43, -1.33, 22.78], [-13.49, -9.34, 23.0], [-13.06, -4.0, 23.0], [-4.43, -6.67, 23.21], [0.0, 0.0, 24.47], [-2.95, -2.67, 24.47], [-5.9, -5.33, 24.47], [-14.75, -8.0, 24.47], [-13.21, -6.76, 25.75], [-4.65, -3.96, 25.9], [-16.07, -9.26, 25.95], [-1.5, -1.31, 26.13], [-14.64, -5.26, 27.25], [-5.86, -7.85, 27.48], [-8.93, -0.01, 27.34], [-5.97, -2.62, 27.34], [-4.46, -1.38, 28.67], [-13.41, -9.88, 29.0], [-12.98, -4.16, 28.97], [-4.12, -6.7, 29.05], [-4.13, -3.84, 29.65], [-14.54, -8.2, 30.23], [-14.41, -5.74, 44.6], [-4.29, -3.7, 43.49], [-13.53, -3.17, 42.71], [-4.31, -3.72, 40.78], [-13.57, -3.2, 39.87], [-14.39, -5.73, 38.92], [-1.78, -3.21, 37.06], [-14.42, -5.77, 36.14], [-4.3, -3.77, 35.16], [-14.41, -5.87, 33.28], [-4.28, -3.76, 32.38], [-13.48, -3.25, 31.46], [-13.57, -10.31, 44.6], [-15.25, -8.27, 43.49], [-12.68, -7.75, 42.71], [-15.27, -8.29, 40.78], [-12.72, -7.77, 39.87], [-13.55, -10.3, 38.92], [-12.74, -7.79, 37.06], [-13.56, -10.29, 36.14], [-15.28, -8.31, 35.17], [-13.56, -10.18, 33.26], [-15.45, -8.4, 32.4], [-12.14, -7.47, 31.09], [-10.2, -7.26, 44.6], [-11.87, -5.22, 43.49], [-9.31, -4.7, 42.71], [-11.9, -5.24, 40.78], [-9.35, -4.73, 39.87], [-10.18, -7.25, 38.92], [-9.37, -4.74, 37.06], [-10.16, -7.26, 36.15], [-11.87, -5.22, 35.3], [-10.14, -7.25, 33.36], [-11.87, -5.23, 32.62], [-9.57, -4.79, 31.18], [-3.46, -1.17, 44.6], [-11.03, -9.8, 43.49], [-8.47, -9.27, 42.71], [-11.05, -9.82, 40.78], [-8.51, -9.3, 39.87], [-3.43, -1.16, 38.92], [-8.53, -9.31, 37.06], [-3.47, -1.19, 36.17], [-11.02, -9.79, 35.19], [-3.55, -1.27, 33.41], [-11.02, -9.71, 32.45], [-8.55, -9.66, 31.41], [-5.98, -8.79, 44.6], [-7.66, -6.75, 43.49], [-5.1, -6.22, 42.71], [-7.68, -6.77, 40.78], [-5.14, -6.25, 39.87], [-5.96, -8.78, 38.92], [-5.16, -6.26, 37.06], [-6.01, -8.79, 36.14], [-7.61, -6.7, 35.1], [-6.16, -8.88, 33.32], [-7.73, -6.81, 32.11], [-5.15, -6.24, 31.47], [-11.04, -2.69, 44.6], [-0.92, -0.65, 43.49], [-10.15, -0.13, 42.71], [-0.94, -0.67, 40.78], [-10.19, -0.15, 39.87], [-11.02, -2.68, 38.92], [-10.21, -0.17, 37.06], [-11.01, -2.69, 36.18], [-0.91, -0.69, 35.25], [-10.98, -2.75, 33.38], [-0.98, -0.81, 32.54], [-10.36, -0.27, 31.38], [-6.83, -4.22, 44.6], [-8.5, -2.18, 43.49], [-5.94, -1.65, 42.71], [-8.52, -2.2, 40.78], [-5.98, -1.68, 39.87], [-6.8, -4.2, 38.92], [-6.0, -1.69, 37.06], [-6.83, -4.22, 36.11], [-8.46, -2.13, 35.21], [-6.93, -4.17, 33.18], [-8.48, -1.99, 32.47], [-5.85, -1.49, 31.33]], "relaxed_positions_A": [[-5.49, -0.29, 8.2], [-12.53, -4.29, 6.6], [-6.69, -6.03, 8.09], [-10.84, -4.22, 8.31], [-9.75, -9.11, 8.08], [-7.61, -1.64, 8.39], [-8.8, -5.39, 9.63], [-11.62, -8.06, 9.63], [-8.85, -10.62, 9.64], [-11.93, -2.71, 9.82], [-10.35, -1.33, 10.94], [-7.55, -9.32, 11.16], [-7.24, -4.05, 11.28], [-10.31, -6.66, 11.4], [-5.9, 0.0, 12.67], [-8.85, -2.67, 12.67], [-11.8, -5.33, 12.67], [-8.85, -8.0, 12.67], [-7.38, -6.67, 13.93], [-10.54, -4.0, 14.15], [-10.11, -9.34, 14.15], [-7.38, -1.33, 14.36], [-8.85, -5.33, 15.62], [-11.8, -8.0, 15.62], [-2.95, 0.0, 15.62], [-11.8, -2.67, 15.62], [-10.33, -1.33, 16.88], [-7.59, -9.34, 17.1], [-7.16, -4.0, 17.1], [-10.33, -6.67, 17.31], [-5.9, 0.0, 18.57], [-8.85, -2.67, 18.57], [-11.8, -5.33, 18.57], [-8.85, -8.0, 18.57], [-7.38, -6.67, 19.83], [-10.54, -4.0, 20.05], [-10.11, -9.34, 20.05], [-7.38, -1.33, 20.26], [-8.85, -5.33, 21.52], [-11.8, -8.0, 21.52], [-2.95, 0.0, 21.52], [-11.8, -2.67, 21.52], [-10.33, -1.33, 22.78], [-7.59, -9.34, 23.0], [-7.16, -4.0, 23.0], [-10.33, -6.67, 23.21], [-5.9, 0.0, 24.47], [-8.85, -2.67, 24.47], [-11.8, -5.33, 24.47], [-8.85, -8.0, 24.47], [-7.41, -6.64, 25.76], [-10.6, -3.96, 26.01], [-10.11, -9.34, 25.96], [-7.42, -1.31, 26.06], [-8.81, -5.22, 27.48], [-11.84, -8.19, 27.51], [-2.95, 0.0, 27.44], [-11.96, -2.65, 27.49], [-10.4, -1.28, 28.66], [-7.37, -9.53, 28.93], [-6.81, -4.15, 28.89], [-10.3, -6.74, 29.17], [-8.36, -2.34, 29.82], [-8.17, -7.36, 29.81], [-11.39, -0.29, 8.2], [-6.63, -4.29, 6.6], [-12.59, -6.03, 8.09], [-4.94, -4.22, 8.31], [-15.65, -9.11, 8.08], [-1.71, -1.64, 8.39], [-14.7, -5.39, 9.63], [-5.72, -8.06, 9.63], [-14.75, -10.62, 9.64], [-6.03, -2.71, 9.82], [-4.45, -1.33, 10.94], [-13.45, -9.32, 11.16], [-13.15, -4.05, 11.28], [-4.41, -6.66, 11.4], [0.0, 0.0, 12.67], [-2.95, -2.67, 12.67], [-5.9, -5.33, 12.67], [-14.75, -8.0, 12.67], [-13.28, -6.67, 13.93], [-4.64, -4.0, 14.15], [-16.01, -9.34, 14.15], [-1.48, -1.33, 14.36], [-2.95, -5.33, 15.62], [-5.9, -8.0, 15.62], [-8.85, 0.0, 15.62], [-5.9, -2.67, 15.62], [-4.43, -1.33, 16.88], [-13.49, -9.34, 17.1], [-13.06, -4.0, 17.1], [-4.43, -6.67, 17.31], [0.0, 0.0, 18.57], [-2.95, -2.67, 18.57], [-5.9, -5.33, 18.57], [-14.75, -8.0, 18.57], [-13.28, -6.67, 19.83], [-4.64, -4.0, 20.05], [-16.01, -9.34, 20.05], [-1.48, -1.33, 20.26], [-2.95, -5.33, 21.52], [-5.9, -8.0, 21.52], [-8.85, 0.0, 21.52], [-5.9, -2.67, 21.52], [-4.43, -1.33, 22.78], [-13.49, -9.34, 23.0], [-13.06, -4.0, 23.0], [-4.43, -6.67, 23.21], [0.0, 0.0, 24.47], [-2.95, -2.67, 24.47], [-5.9, -5.33, 24.47], [-14.75, -8.0, 24.47], [-13.21, -6.75, 25.74], [-4.64, -3.96, 25.9], [-16.05, -9.28, 25.95], [-1.51, -1.3, 26.15], [-14.63, -5.25, 27.26], [-5.86, -7.88, 27.47], [-8.9, -0.01, 27.35], [-5.97, -2.63, 27.34], [-4.46, -1.39, 28.69], [-13.37, -9.84, 28.99], [-12.96, -4.16, 28.99], [-4.15, -6.69, 29.06], [-4.13, -3.86, 29.66], [-14.55, -8.21, 30.21], [-14.44, -5.73, 44.61], [-4.32, -3.69, 43.51], [-13.55, -3.16, 42.72], [-4.34, -3.71, 40.8], [-13.59, -3.19, 39.88], [-14.42, -5.72, 38.94], [-1.81, -3.2, 37.08], [-14.46, -5.76, 36.14], [-4.33, -3.76, 35.15], [-14.42, -5.86, 33.27], [-4.29, -3.73, 32.38], [-13.48, -3.22, 31.45], [-13.6, -10.3, 44.61], [-15.27, -8.26, 43.51], [-12.71, -7.73, 42.72], [-15.3, -8.28, 40.8], [-12.75, -7.76, 39.88], [-13.58, -10.29, 38.94], [-12.77, -7.78, 37.08], [-13.58, -10.29, 36.15], [-15.3, -8.3, 35.19], [-13.56, -10.19, 33.25], [-15.41, -8.38, 32.42], [-12.15, -7.51, 31.13], [-10.23, -7.25, 44.61], [-11.9, -5.21, 43.51], [-9.34, -4.69, 42.72], [-11.92, -5.23, 40.8], [-9.38, -4.71, 39.88], [-10.2, -7.24, 38.94], [-9.4, -4.73, 37.08], [-10.18, -7.25, 36.15], [-11.9, -5.22, 35.31], [-10.15, -7.26, 33.38], [-11.89, -5.23, 32.65], [-9.58, -4.85, 31.21], [-3.48, -1.16, 44.61], [-11.06, -9.79, 43.51], [-8.5, -9.26, 42.72], [-11.08, -9.8, 40.8], [-8.54, -9.29, 39.88], [-3.46, -1.14, 38.94], [-8.56, -9.3, 37.08], [-3.49, -1.18, 36.18], [-11.03, -9.8, 35.21], [-3.54, -1.27, 33.4], [-11.0, -9.74, 32.49], [-8.52, -9.62, 31.43], [-6.01, -8.78, 44.61], [-7.69, -6.74, 43.51], [-5.12, -6.21, 42.72], [-7.71, -6.76, 40.8], [-5.16, -6.24, 39.88], [-5.99, -8.77, 38.94], [-5.18, -6.25, 37.08], [-6.03, -8.79, 36.15], [-7.63, -6.71, 35.08], [-6.12, -8.88, 33.32], [-7.73, -6.84, 32.14], [-5.16, -6.24, 31.48], [-11.07, -2.68, 44.61], [-0.94, -0.64, 43.51], [-10.18, -0.11, 42.72], [-0.97, -0.66, 40.8], [-10.22, -0.14, 39.88], [-11.05, -2.67, 38.94], [-10.24, -0.15, 37.08], [-11.04, -2.68, 36.19], [-0.93, -0.68, 35.24], [-10.98, -2.75, 33.37], [-0.96, -0.79, 32.54], [-10.34, -0.24, 31.37], [-6.86, -4.2, 44.61], [-8.53, -2.16, 43.51], [-5.97, -1.64, 42.72], [-8.55, -2.18, 40.8], [-6.01, -1.66, 39.88], [-6.83, -4.19, 38.94], [-6.03, -1.68, 37.08], [-6.85, -4.22, 36.12], [-8.47, -2.13, 35.21], [-6.94, -4.17, 33.17], [-8.48, -1.99, 32.47], [-5.85, -1.48, 31.3]], "largest_force_eV_per_A": 0.047}, "notes_on_the_results": {"known_limit": "Against measurements of liquid metals on crystals with a gap, this method's works of separation did worse than predicting no change. They are those of ideal, clean faces, and can be many times the measured ones, above all on diamond, SiC and nitrides. Our DFT code often warns that a k-mesh, which is shifted off Γ, lacks the crystal's symmetry. For 107 bulk crystals with that warning, the HSE06 gaps were within 0.1 eV of VASP's. Its effect on the slabs is untested. ", "warnings": ["MgSiAs₂'s bare levels, and so the dipole, are those of its partly filled plane, and may be far from a real surface's. So may the line-up, where the crystals hardly bond.", "The joined cell has rearranged, moving an atom of Mg in MgSiAs₂ by 1.8 Å, and another search could end elsewhere.", "Alone, the slab of MgSiAs₂ has rearranged, moving an atom of Si by 2.0 Å. Its bare levels are that slab's, and the work is measured against it."]}, "run_times": ["structure search with the learned potential PET-MAD and D3 (212 atoms): 637 s on 16 vCPUs (AMD EPYC).", "r²SCAN+rVV10 potentials and edges of a bulk crystal in our DFT code (8 atoms): 14 s on 16 vCPUs (Intel Xeon).", "HSE06 band edges of a bulk crystal in our DFT code (8 atoms): 16 s on 16 vCPUs (AMD EPYC).", "r²SCAN+rVV10 relaxation of a slab in our DFT code, 5 runs (84 to 212 atoms): 145 to 1,187 s each on 16 vCPUs (AMD EPYC, Intel Xeon).", "r²SCAN+rVV10 single point of a slab in our DFT code, 2 runs (212 atoms): 672 to 1,026 s each on 60 vCPUs (Intel Xeon).", "r²SCAN+rVV10 single point of a slab in our DFT code, 3 runs (84 to 128 atoms): 182 to 385 s each on 16 vCPUs (AMD EPYC, Intel Xeon)."]}